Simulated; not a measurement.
{"property": "cleavage with guests", "host": "Cu", "host_structure": "fcc", "plane": "(1 1 1)", "guest": "In on Cu sites", "coverage": "2.01 per nm², which is 1 in 9 of the plane's own cells", "series": ["The cleavage of fcc Cu on (1 1 1), with guests on Cu sites, 1 in 9 cells", "The cleavage of fcc Cu on (1 1 1), with In on Cu sites"], "definition": "The guests lie in an ordered sheet at the cut. The work of separation is the energy to part the crystal at a cut, per unit area, and so is the sum of the two new faces' energies. The rigid one moves the two sides apart with no atom relaxed, and the traction is its slope with the opening. The relaxed work's change for each guest is the guest's energy on the new face less that in the crystal, which is the segregation energy in Rice and Wang's theory of embrittlement. A negative one weakens the crystal. The number of guests is fixed, as in a fast fracture, and every cell is neutral. The relaxed work takes them from their lowest form in the crystal to their lowest on a face, and the rigid one parts the crystal as it has relaxed around them. The rigid values are those of one cut. The cut one layer further along, or one that leaves the guests on the other half, can be weaker. Other defects of the same atoms in the crystal, such as an interstitial guest beside a vacancy, weren't searched, and may be lower. The z axis is the plane's normal, so a slab's upper face is (1 1 1).", "method": "r²SCAN in VASP 6.6.1 (a patched build), on 63 sites that are 14.4 Å thick, in a cell of 7.58 × 7.58 Å at 60°, with about 12.5 Å of vacuum once they're apart. The learned potential PET-MAD ranked the plane's cuts, of which r²SCAN's lowest was taken, and searched the clean faces for a reconstruction in this cell. It then relaxed the guest from the faces' outermost Cu sites, and from each sort of Cu site in the crystal, in 22 relaxations. r²SCAN relaxed the lowest forms, and every value and structure here is DFT's. In the crystal the plane's lattice and the cell's lean were held, and its height relaxed on the coarser mesh, so the traction at no opening isn't quite zero. The guest was given no moment of its own in its relaxations. Proposed forms in which a layer peels off, or a whole dense plane of a clean face slides onto other sites, were left out, since in a metastable crystal they begin another phase. The slab's middle, with 9 of its atoms, was held as in the crystal. The rest was relaxed on 16 k-points, and the energy is on 48 k-points, with Methfessel–Paxton smearing of 0.3 eV and, where its faces differ, a dipole correction. A relaxation had that only if the slab has a gap and its two vacuum levels differ by over 1 eV. The closed cell has the same points in the plane, and its cut was opened by lengthening its third vector, with fewer points along that as it opens, which can move the curve's tail by up to 3% of the work. All values are from plane waves to 600 eV and the PAW datasets Cu_GW and In_d_GW. Stresses were corrected for the basis's Pulay stress. The clean cells were run without spin. PBEsol, RPBE and r²SCAN+rVV10 repeated the key energies, and the traction at r²SCAN's peak, as single points on its structures, strained to their own lattices, but for r²SCAN+rVV10, which is on r²SCAN's. The other functionals had the starting moments of r²SCAN's magnetic states, and tried no others. Bader's charges are from critic2. Neighbours are listed out to 3.08 Å, or to 1.22 times the nearest one's distance if that is more, and gaps are those on the k-mesh. There is no spin–orbit coupling, zero-point motion or temperature.", "known_errors": "On the cases calculated so far, the main method missed its check against published measurements, most of them taken from abstracts or at second hand: against solutes' measured enthalpies of segregation to elements' surfaces, the sign was right in 63 of 69. The size was off by 85% (0.33 eV) at the median of 30, and typically 1.7 times the measured one, and the order was right in 87% of the pairs whose measurements differ by over 30%. In a few tests, a finer k-mesh, a thicker slab or single points in a second code, our DFT code, moved a guest's change in the relaxed work by about 0.01 eV, or under 1% of its cell's work. A harder search of 9 random cases moved none by over 0.01 eV. Those forms are included, but a face, or a guest on a site, may have a lower one too. The changes in the rigid work and the traction depend far more on the guest's form, and on how it lies to the cut: with N in AlN, two equally low forms give the first as 0.0 and −1.0 eV. ", "change_in_the_relaxed_work_eV_per_guest": {"r2SCAN": -1.29, "PBEsol": -1.22, "RPBE": -1.03, "r2SCAN+rVV10": -1.29}, "agreement_on_that_change": "The methods agree on the sign. They span 0.26 eV, or 22% of their mean size.", "change_in_the_relaxed_work_percent": {"r2SCAN": -13.2, "PBEsol": -12.0, "RPBE": -14.1, "r2SCAN+rVV10": -11.1}, "change_in_the_rigid_work_eV_per_guest": {"r2SCAN": -0.85, "PBEsol": -0.82, "RPBE": -0.66, "r2SCAN+rVV10": -0.86}, "change_in_the_peak_traction_percent": {"r2SCAN": -8.0, "PBEsol": -7.7, "RPBE": -7.8, "r2SCAN+rVV10": -7.5}, "agreement_on_the_traction's_change": "The methods agree on the sign. They span 0.5 percentage points, or 6% of their mean size.", "relaxed_work_of_separation_J_per_m2": {"with_guests": {"r2SCAN": 2.73, "PBEsol": 2.89, "RPBE": 1.911, "r2SCAN+rVV10": 3.31}, "clean": {"r2SCAN": 3.14, "PBEsol": 3.29, "RPBE": 2.23, "r2SCAN+rVV10": 3.73}}, "peak_traction_GPa": {"with_guests": {"r2SCAN": 20.4, "PBEsol": 21.9, "RPBE": 16.0, "r2SCAN+rVV10": 22.2}, "clean": {"r2SCAN": 22.2, "PBEsol": 23.7, "RPBE": 17.3, "r2SCAN+rVV10": 24.0}}, "cut": {"bonds_broken_in_the_cell": "27 Cu–Cu of 2.53 Å", "outermost_atoms": "9 Cu on both faces", "gap_between_its_atomic_planes_ang": 2.06}, "perfect_crystal_r2SCAN": {"space_group": "Fm-3m (225)", "conventional_cell_to_which_the_indices_refer": {"a_ang": 3.573}, "atoms": [{"element": "Cu", "neighbours_ang": "12 Cu at 2.527", "bader_charge_e": 0.0}]}, "guest_in_the_crystal_r2SCAN": {"distance_from_the_cut's_middle_ang": 1.05, "neighbours_ang": "6 Cu at 2.584, 6 Cu at 2.630", "bader_charge_e": 0.43, "expansion_along_the_normal_ang": 0.11, "starts_on_the_coarser_mesh": [{"start": "one of the search's", "ended": "as the one given"}], "structure": {"cell_ang": [[7.58, 0.0, 0.0], [3.79, 6.565, 0.0], [-1.263, 0.729, 14.547]], "atoms_ang": ["Cu 1.266 0.728 1.064", "Cu 2.525 1.451 3.152", "Cu 3.791 2.187 5.203", "Cu 5.055 2.917 7.254", "Cu 6.311 3.642 9.317", "Cu 7.546 4.356 11.348", "Cu 2.526 2.877 1.122", "Cu 3.793 3.645 3.145", "Cu 5.055 4.376 5.203", "Cu 6.315 5.106 7.267", "Cu 7.577 5.837 9.324", "Cu 8.844 6.605 11.348", "Cu 10.136 7.344 13.508", "Cu 3.825 5.126 1.122", "Cu 5.059 5.840 3.152", "Cu 6.316 6.565 5.215", "Cu 7.579 7.295 7.267", "Cu 8.845 8.031 9.317", "Cu 10.104 8.754 11.405", "Cu 11.341 9.432 13.508", "Cu 3.786 0.728 1.064", "Cu 5.052 1.460 3.126", "Cu 6.317 2.188 5.194", "Cu 7.579 2.915 7.263", "Cu 8.844 3.642 9.323", "Cu 10.143 4.356 11.347", "Cu 11.428 5.106 13.508", "Cu 5.055 2.916 1.046", "Cu 6.315 3.647 3.126", "Cu 7.578 4.376 5.204", "Cu 8.843 5.106 7.264", "Cu 10.112 5.837 9.323", "Cu 11.373 6.566 11.422", "Cu 12.633 7.294 13.520", "Cu 6.316 5.110 1.064", "Cu 7.571 5.840 3.152", "Cu 8.843 6.567 5.204", "Cu 10.109 7.296 7.263", "Cu 11.372 8.023 9.342", "Cu 12.634 8.750 11.422", "Cu 13.926 9.433 13.508", "Cu 6.316 0.733 1.047", "Cu 7.579 1.460 3.127", "Cu 8.842 2.186 5.206", "Cu 10.107 2.915 7.265", "Cu 11.379 3.642 9.317", "Cu 12.634 4.372 11.405", "Cu 13.839 5.106 13.509", "Cu 7.577 2.917 1.047", "Cu 8.838 3.645 3.147", "Cu 10.107 4.376 5.206", "Cu 11.372 5.107 7.265", "Cu 12.635 5.835 9.344", "Cu 13.895 6.566 11.423", "Cu 15.131 7.344 13.509", "Cu 8.808 5.126 1.122", "Cu 10.106 5.841 3.147", "Cu 11.371 6.567 5.206", "Cu 12.633 7.294 7.276", "Cu 13.898 8.022 9.344", "Cu 15.165 8.754 11.405", "Cu 16.424 9.482 13.496", "In 8.844 5.106 13.508"]}}, "guest_on_a_face_r2SCAN": {"face": "upper", "height_over_the_host's_outermost_atom_ang": 0.67, "neighbours_ang": "6 Cu at 2.642, 3 Cu at 3.078", "bader_charge_e": 0.34, "work_function_eV": {"upper_face": 4.69, "lower_face": 4.85}, "starts_on_the_coarser_mesh": [{"start": "one of the search's", "ended": "as the one given"}], "structure": {"cell_ang": [[7.58, 0.0, 0.0], [3.79, 6.565, 0.0], [0.0, 0.0, 24.9]], "atoms_ang": ["Cu 1.264 0.730 6.290", "Cu 2.527 1.459 8.331", "Cu 3.790 2.188 10.380", "Cu 5.054 2.918 12.439", "Cu 6.315 3.646 14.500", "Cu 7.588 4.381 16.549", "Cu 2.527 2.918 6.288", "Cu 3.790 3.648 8.332", "Cu 5.054 4.377 10.380", "Cu 6.317 5.106 12.439", "Cu 7.580 5.836 14.502", "Cu 8.844 6.556 16.549", "Cu 10.121 7.320 18.597", "Cu 3.790 5.106 6.288", "Cu 5.054 5.835 8.331", "Cu 6.317 6.565 10.382", "Cu 7.581 7.294 12.439", "Cu 8.844 8.026 14.500", "Cu 10.109 8.752 16.550", "Cu 11.355 9.457 18.597", "Cu 3.791 0.730 6.288", "Cu 5.054 1.458 8.332", "Cu 6.318 2.188 10.380", "Cu 7.581 2.918 12.439", "Cu 8.844 3.647 14.502", "Cu 10.100 4.381 16.549", "Cu 11.400 5.105 18.597", "Cu 5.054 2.918 6.289", "Cu 6.318 3.648 8.332", "Cu 7.580 4.376 10.385", "Cu 8.844 5.106 12.439", "Cu 10.108 5.836 14.502", "Cu 11.366 6.562 16.553", "Cu 12.634 7.294 18.582", "Cu 6.317 5.106 6.288", "Cu 7.580 5.835 8.332", "Cu 8.844 6.565 10.385", "Cu 10.107 7.294 12.439", "Cu 11.371 8.023 14.500", "Cu 12.634 8.758 16.553", "Cu 13.913 9.457 18.597", "Cu 6.317 0.730 6.288", "Cu 7.581 1.459 8.331", "Cu 8.844 2.188 10.382", "Cu 10.107 2.918 12.439", "Cu 11.373 3.646 14.500", "Cu 12.634 4.379 16.550", "Cu 13.868 5.105 18.597", "Cu 7.580 2.918 6.288", "Cu 8.844 3.647 8.332", "Cu 10.108 4.376 10.385", "Cu 11.371 5.106 12.439", "Cu 12.634 5.836 14.500", "Cu 13.902 6.562 16.553", "Cu 15.147 7.320 18.597", "Cu 8.844 5.106 6.285", "Cu 10.107 5.835 8.332", "Cu 11.371 6.565 10.382", "Cu 12.634 7.294 12.439", "Cu 13.897 8.023 14.500", "Cu 15.159 8.752 16.550", "Cu 16.424 9.482 18.587", "In 8.844 5.106 19.264"]}}, "clean_slab_r2SCAN": {"work_function_eV": 4.85, "largest_move_from_the_crystal's_sites_ang": 0.03}, "rigid_opening_with_guests_r2SCAN": {"columns": ["opening_ang", "energy_J_per_m2", "traction_GPa"], "rows": ["0 | 0.0 | 0.01", "0.25 | 0.261 | 17.2", "0.45 | 0.647 | 20.4", "0.65 | 1.049 | 19.4", "0.9 | 1.495 | 16.3", "1.4 | 2.134 | 9.58", "2.2 | 2.632 | 3.55", "apart | 2.875 | –"]}, "rigid_opening_clean_r2SCAN": {"columns": ["opening_ang", "energy_J_per_m2", "traction_GPa"], "rows": ["0 | 0.0 | -0.07", "0.25 | 0.28 | 18.7", "0.45 | 0.7 | 22.2", "0.65 | 1.139 | 21.2", "0.9 | 1.626 | 17.6", "1.4 | 2.322 | 10.6", "2.2 | 2.87 | 4.23", "apart | 3.15 | –"]}, "run_times": ["r²SCAN relaxation of the crystal, in VASP (1 atoms): 227 s on 16 vCPUs (AMD EPYC).", "a search of cuts and their faces on the learned potential PET-MAD (7 atoms): 66 s on 16 vCPUs (Intel Xeon).", "r²SCAN relaxation of a slab, in VASP (7 atoms): 104 s on 16 vCPUs (AMD EPYC).", "r²SCAN relaxation of a slab, from a shake, in VASP (7 atoms): 236 s on 16 vCPUs (AMD EPYC).", "a search of faces in a wider cell on the learned potential PET-MAD (63 atoms): 386 s on 16 vCPUs (AMD EPYC).", "r²SCAN relaxation of a slab, in VASP, 2 runs (63 atoms): 835 to 3,906 s each on 32 vCPUs (AMD EPYC).", "r²SCAN relaxation of a slab, from a shake, in VASP (63 atoms): 4,725 s on 32 vCPUs (AMD EPYC).", "a search of a guest's sites on the learned potential PET-MAD (63 atoms): 128 s on 16 vCPUs (Intel Xeon).", "r²SCAN single point of the closed cell, in VASP, 3 runs (63 atoms): 1,991 to 9,877 s each on 32 vCPUs (AMD EPYC).", "r²SCAN single point of a slab, in VASP, 4 runs (63 atoms): 1,673 to 7,996 s each on 32 vCPUs (AMD EPYC).", "r²SCAN single point of a partly opened cut, in VASP, 12 runs (63 atoms): 2,597 to 4,497 s each on 32 vCPUs (AMD EPYC, Intel Xeon).", "PBEsol relaxation of the crystal, in VASP (1 atoms): 38 s on 16 vCPUs (AMD EPYC).", "PBEsol single point of the closed cell, in VASP, 2 runs (63 atoms): 3,018 to 4,573 s each on 32 vCPUs (AMD EPYC).", "PBEsol single point of a slab, in VASP, 4 runs (63 atoms): 1,354 to 3,885 s each on 32 vCPUs (AMD EPYC).", "PBEsol single point of a partly opened cut, in VASP, 2 runs (63 atoms): 3,822 to 6,919 s each on 32 vCPUs (AMD EPYC, Intel Xeon).", "RPBE relaxation of the crystal, in VASP (1 atoms): 43 s on 16 vCPUs (AMD EPYC).", "RPBE single point of the closed cell, in VASP, 2 runs (63 atoms): 4,303 to 6,928 s each on 32 vCPUs (AMD EPYC).", "RPBE single point of a slab, in VASP, 4 runs (63 atoms): 1,320 to 4,409 s each on 32 vCPUs (AMD EPYC, Intel Xeon).", "RPBE single point of a partly opened cut, in VASP, 2 runs (63 atoms): 3,004 to 3,234 s each on 32 vCPUs (AMD EPYC).", "r²SCAN+rVV10 single point of the closed cell, in VASP, 2 runs (63 atoms): 4,314 to 5,054 s each on 32 vCPUs (AMD EPYC).", "r²SCAN+rVV10 single point of a slab, in VASP, 4 runs (63 atoms): 1,326 to 4,914 s each on 32 vCPUs (AMD EPYC).", "r²SCAN+rVV10 single point of a partly opened cut, in VASP, 2 runs (63 atoms): 4,093 to 4,281 s each on 32 vCPUs (AMD EPYC).", "r²SCAN relaxation of the crystal with its guest, in VASP (63 atoms): 2,720 s on 32 vCPUs (AMD EPYC)."]}